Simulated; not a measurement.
{"material": "Pm-3m SrMg(100) on I4₁/a CaZnF₄(001)", "family": "metals on semiconductors and insulators", "design": {"substrate": "CaZnF4", "film": "SrMg", "fit": 1}, "method": "One abrupt interface between two stoichiometric slabs in vacuum, at 0 K, with the film strained to the substrate. Indices are on the axes of each space group's standard setting. Each crystal was relaxed beforehand in r²SCAN+rVV10 in VASP. The learned potential PET-MAD ranked its faces and endings, and with D3 chose the arrangement, and but for magnetic metals and some other magnets set the film's thinning and inner displacements and each slab's far face, which DFT holds as they are. r²SCAN+rVV10 in our DFT code (PAW, 480 eV, dipole correction) relaxed up to 6 Å on each side of the interface, and the same atoms of each slab alone, for up to three pairs of endings. The values are those of the pair with the highest work of separation less the cost of its two cuts, which is the potential's less what the bare slabs gain in DFT. Band edges are those of the unstrained bulk crystals in HSE06, plus any spin–orbit shift from r²SCAN in VASP, lined up by the atoms' potentials in each slab's middle, and followed to the interface along any field there.", "check_against_measurements": {"summary": "The barriers were compared with published measurements on 249 pairs, whatever face was measured and with a pair's two barriers related by its measured gap, and were 0.45 eV off for electrons and 0.53 for holes (root mean square), with the largest misses on wide gaps. Their differences between two substrates under one metal beat predicting none, though for electrons only narrowly without the gaps of over 5 eV, but those between two metals on one substrate didn't: they were 0.44 eV off against 0.38, though 70% of those measured at 0.2 eV or more had the right sign. The works were compared with those of 62 pairs, mostly from liquid drops on ceramics or glass and then raised by 28% (the median by which the solid metals' calculated surface energies exceed their liquids' measured surface tensions), and were 0.76 J/m² too high on average, most of all on nitrides, SiC and diamond, and their differences were worse than predicting none (1.04 against 0.54 J/m²). The dipole is unchecked. Where two metals' barriers were calculated to differ by 0.65 eV or more, the measured difference was typically a third of that, so a ranking of metals is the calculation's, and may not hold in real contacts. The 25 electron barriers that were calculated at 0.6 eV or less, with 1.5 eV or more for holes, were 0.5 eV too low on average. About a fifth of the library was added after this comparison: most of its magnets, ordered alloys and semimetals, every crystal of over 24 atoms, and those with Pr, Nd or a noble gas. Eleven electron barriers with those metals, seven of them Cr's, were then 0.77 eV off, or 0.43 without Cr on BN, which was 2.2 eV too low. Three more were stopped unfinished.", "properties": {"electron barrier": {"bar": "missed, with an error in a change of substrate of 0.63 eV, against a bar of 0.40 and 1.31 for predicting no change", "least_change_taken_as_resolved": "0.65 eV"}, "hole barrier": {"bar": "missed, with an error in a change of substrate of 0.80 eV, against a bar of 0.40 and 1.71 for predicting no change", "least_change_taken_as_resolved": "0.8 eV"}}, "failed": {"a barrier's change between two metals on one substrate": "an error of 0.44 eV, against a bar of 0.40 and 0.38 for predicting no change", "work of separation": "an error in a change of 1.04 J/m², against a bar of 0.45 and 0.54 for predicting no change"}}, "known_limit": "Against measurements of liquid metals on crystals with a gap, this method's works of separation did worse than predicting no change. They are those of ideal, clean faces, and can be many times the measured ones, above all on diamond, SiC and nitrides. Our DFT code often warns that a k-mesh, which is shifted off Γ, lacks the crystal's symmetry. For 107 bulk crystals with that warning, the HSE06 gaps were within 0.1 eV of VASP's. Its effect on the slabs is untested.", "warnings": ["Nothing tests how far the two crystals would react in time, or whether this interface could be grown. Other faces, endings or oxygen contents can give very different values."], "caution": "Some of these results are doubtful; see the notes after them.", "substrate": {"formula": "CaZnF4", "space_group": "I4_1/a", "lattice_lengths_A": [5.239, 5.239, 10.921], "face": "(001)", "cells_in_the_ending": 1, "outer_planes_before_relaxing": "F₂, CaZn at 1.0 Å, F₂ at 2.0 Å, F₂ at 2.7 Å", "on_the_relaxed_bare_face": "each element's outermost atom lies at a depth of 0.0 Å for F, 0.8 Å for Zn and 1.0 Å for Ca", "hse06_gap_eV": 7.82, "r2scan_rvv10_gap_without_spin_orbit_coupling_eV": 6.02, "spin_orbit_coupling_included": true, "bare_ionisation_energy_eV": 10.4, "bare_electron_affinity_eV": 2.58}, "film": {"formula": "SrMg", "space_group": "Pm-3m", "lattice_lengths_A": [4.179, 4.179, 4.179], "face": "(100)", "cells_in_the_ending": 1, "outer_planes_before_relaxing": "Sr, Mg at 2.1 Å", "on_the_relaxed_bare_face": "each element's outermost atom lies at a depth of 0.0 Å for Sr and 2.1 Å for Mg", "note": "The lattice lengths are the unstrained crystal's, and the bare levels the strained film's.", "bare_work_function_eV": 2.78}, "fit": "8 cells of SrMg(100) on 5 of CaZnF₄(001), with [01-1] along [120], in 137.3 Å² and 258 atoms; the film is strained by −0.9% and −0.9% in the plane and +0.8% along its normal", "values": {"electron_barrier_eV": 0.47, "hole_barrier_eV": 7.35, "work_of_separation_J_per_m2": 1.54, "shortest_distance_across_A": 2.37, "interface_dipole_eV": -0.27}, "standard_errors": {"electron_barrier_eV": 0.2, "hole_barrier_eV": 0.2, "interface_dipole_eV": 0.2}, "definitions": {"electron_barrier_eV": "The substrate's conduction edge less the Fermi level.", "hole_barrier_eV": "The Fermi level less the substrate's valence edge.", "work_of_separation_J_per_m2": "The energy to part the interface into two relaxed slabs, with the film still strained.", "shortest_distance_across_A": "The shortest distance between an atom of the substrate and one of the film.", "interface_dipole_eV": "How far joining raises the film's levels against the substrate's, from where a common vacuum level puts them.", "standard_errors": "Rough allowances for tied endings, a field in a slab, charge in r²SCAN's bands or a semimetal's gap on the k-mesh. They aren't statistical, and leave out the method's own error."}, "search": ["the learned potential PET-MAD, with D3's dispersion, relaxed 32 placings of 2 pairs of endings, and has a work of separation of 1.92 J/m² for this one", "CaZnF₄ ends, before relaxing and in one cell of its face, in F₂, CaZn at 1.0 Å, F₂ at 2.0 Å, F₂ at 2.7 Å", "SrMg ends, before relaxing and in one cell of its face, in Sr, Mg at 2.1 Å"], "other_endings": ["in the same DFT with SrMg ending in Mg, Sr at 2.1 Å, which ranks 0.24 J/m² behind: electron barrier 1.78 eV, hole barrier 6.05 eV, dipole −0.97 eV and work of separation 1.28 J/m², with a bare work function of 3.39 eV for SrMg and Mg–F nearest across (its joined cell's furthest atom, of F, moved 3.60 Å; less sure, for a rearranged joined cell, the start of a reaction or of mixing and a slab that may have changed form)"], "bonding": "shortest distance across 2.37 Å (Sr–F, the film's atom first); contacts within 1.17 times their covalent radii and 0.7 Å of both atoms' shortest: Sr–F 16.0 per nm² at 2.37–2.92 Å, Mg–Zn 0.7 per nm² at 2.67 Å, Sr–Zn 0.7 per nm² at 3.04 Å", "structure": {"cell_A": [[5.239, 10.479, 0.0], [-10.479, 5.239, 0.0], [0.0, 0.0, 44.8]], "symbols": "F F Ca Zn F F F F Ca Zn F F F F Ca Zn F F F F Ca Zn F F F F Ca Zn F F F F Ca Zn F F F F Ca Zn F F F F Ca Zn F F F F Ca Zn F F F F Ca Zn F F F F Ca Zn F F F F Ca Zn F F F F Ca Zn F F F F Ca Zn F F F F Ca Zn F F F F Ca Zn F F F F Ca Zn F F F F Ca Zn F F F F Ca Zn F F F F Ca Zn F F F F Ca Zn F F F F Ca Zn F F F F Ca Zn F F F F Ca Zn F F F F Ca Zn F F F F Ca Zn F F F F Ca Zn F F F F Ca Zn F F F F Ca Zn F F F F Ca Zn F F F F Ca Zn F F F F Ca Zn F F F F Ca Zn F F F F Ca Zn F F F F Ca Zn F F Mg Sr Mg Sr Mg Sr Mg Sr Mg Sr Mg Sr Mg Sr Mg Sr Mg Sr Mg Sr Mg Sr Mg Sr Mg Sr Mg Sr Mg Sr Mg Sr Mg Sr Mg Sr Mg Sr Mg Sr Mg Sr Mg Sr Mg Sr Mg Sr", "substrate_atoms": 210, "positions_from_the_learned_potential_A": [[-1.11, 9.18, 6.93], [-4.13, 6.54, 6.93], [-2.62, 7.86, 7.94], [-5.24, 5.24, 7.74], [-1.36, 6.18, 8.78], [-3.89, 9.54, 8.78], [-3.85, 6.95, 9.69], [-1.39, 8.78, 9.69], [-2.62, 5.24, 10.59], [-5.24, 7.86, 10.65], [-4.29, 9.24, 11.6], [-0.95, 6.48, 11.6], [-3.57, 6.51, 12.36], [-1.66, 9.21, 12.36], [-5.24, 5.24, 13.36], [-2.62, 7.86, 13.36], [-3.97, 8.81, 14.36], [-1.27, 6.9, 14.36], [-1.27, 9.52, 15.09], [-3.97, 6.19, 15.09], [-5.24, 7.86, 16.09], [-2.62, 5.24, 16.09], [-1.66, 6.59, 17.09], [-3.57, 9.13, 17.09], [-0.95, 9.13, 17.82], [-4.28, 6.59, 17.82], [-2.62, 7.86, 18.82], [-5.24, 5.24, 18.82], [-1.35, 6.19, 19.82], [-3.89, 9.52, 19.82], [-3.9, 6.94, 20.57], [-1.34, 8.81, 20.57], [-2.73, 5.28, 21.5], [-5.12, 8.03, 21.54], [-4.26, 9.34, 22.69], [-0.76, 5.96, 22.61], [-3.44, 6.63, 23.22], [-1.42, 8.79, 23.1], [-5.1, 5.5, 24.18], [-2.41, 7.73, 24.67], [-5.09, 9.66, 26.1], [-0.04, 5.25, 26.54], [-6.35, 3.94, 6.93], [-4.13, 11.78, 6.93], [-2.62, 13.1, 7.94], [-5.24, 10.48, 7.74], [-1.36, 11.42, 8.78], [-3.89, 14.78, 8.78], [-3.85, 12.19, 9.69], [-6.63, 3.54, 9.69], [-2.62, 10.48, 10.59], [-5.24, 13.1, 10.65], [-4.29, 14.47, 11.6], [-0.95, 11.72, 11.6], [-3.57, 11.75, 12.36], [-6.9, 3.97, 12.36], [-5.24, 10.48, 13.36], [-2.62, 13.1, 13.36], [-3.97, 14.05, 14.36], [-1.27, 12.14, 14.36], [-6.51, 4.28, 15.09], [-3.97, 11.43, 15.09], [-5.24, 13.1, 16.09], [-2.62, 10.48, 16.09], [-1.66, 11.83, 17.09], [-3.57, 14.37, 17.09], [-6.19, 3.89, 17.82], [-4.28, 11.83, 17.82], [-2.62, 13.1, 18.82], [-5.24, 10.48, 18.82], [-1.35, 11.43, 19.82], [-3.89, 14.76, 19.82], [-3.96, 12.11, 20.44], [-6.62, 3.41, 21.03], [-2.66, 10.53, 21.49], [-5.11, 13.13, 21.59], [-4.34, 14.64, 22.57], [-1.19, 11.66, 22.84], [-4.0, 12.01, 22.96], [-6.49, 3.83, 24.85], [-5.37, 10.8, 24.18], [-2.8, 12.72, 24.99], [5.02, 10.19, 26.15], [-0.91, 10.55, 26.05], [-6.35, 9.18, 6.93], [-9.37, 6.54, 6.93], [-7.86, 7.86, 7.94], [-0.0, 0.0, 7.74], [-6.59, 6.18, 8.78], [1.35, 4.3, 8.78], [-9.09, 6.95, 9.69], [-6.63, 8.78, 9.69], [-7.86, 5.24, 10.59], [-0.0, 2.62, 10.65], [0.95, 4.0, 11.6], [-6.19, 6.48, 11.6], [-8.81, 6.51, 12.36], [-6.9, 9.21, 12.36], [-10.48, 5.24, 13.36], [-7.86, 7.86, 13.36], [1.27, 3.57, 14.36], [-6.51, 6.9, 14.36], [-6.51, 9.52, 15.09], [-9.21, 6.19, 15.09], [0.0, 2.62, 16.09], [-7.86, 5.24, 16.09], [-6.9, 6.59, 17.09], [1.66, 3.89, 17.09], [-6.19, 9.13, 17.82], [-9.52, 6.59, 17.82], [-7.86, 7.86, 18.82], [-10.48, 5.24, 18.82], [-6.59, 6.19, 19.82], [1.35, 4.28, 19.82], [-9.05, 6.88, 20.6], [-6.6, 8.82, 20.6], [-7.82, 5.23, 21.48], [0.04, 2.68, 21.28], [1.13, 3.7, 22.65], [-6.17, 6.65, 22.53], [-8.55, 6.35, 23.42], [-6.81, 9.42, 23.21], [-0.05, 0.38, 24.04], [-7.74, 7.95, 24.0], [-8.24, 9.19, 25.52], [-6.5, 7.01, 25.25], [4.13, 9.18, 6.93], [1.11, 6.54, 6.93], [2.62, 7.86, 7.94], [-0.0, 5.24, 7.74], [-6.59, 11.42, 8.78], [1.35, 9.54, 8.78], [1.39, 6.95, 9.69], [3.85, 8.78, 9.69], [2.62, 5.24, 10.59], [-0.0, 7.86, 10.65], [0.95, 9.24, 11.6], [-6.19, 11.72, 11.6], [1.66, 6.51, 12.36], [3.57, 9.21, 12.36], [0.0, 5.24, 13.36], [2.62, 7.86, 13.36], [1.27, 8.81, 14.36], [-6.51, 12.14, 14.36], [3.97, 9.52, 15.09], [1.27, 6.19, 15.09], [0.0, 7.86, 16.09], [-7.86, 10.48, 16.09], [-6.9, 11.83, 17.09], [1.66, 9.13, 17.09], [4.28, 9.13, 17.82], [0.95, 6.59, 17.82], [2.62, 7.86, 18.82], [0.0, 5.24, 18.82], [-6.59, 11.43, 19.82], [1.35, 9.52, 19.82], [1.27, 6.87, 20.72], [3.91, 8.79, 20.72], [2.62, 5.25, 21.44], [-0.26, 7.65, 21.63], [1.18, 8.74, 22.67], [-6.68, 12.1, 22.73], [1.49, 6.4, 24.4], [3.47, 9.59, 23.55], [-0.01, 4.62, 24.4], [2.58, 7.96, 23.98], [1.48, 8.94, 25.6], [-6.54, 12.42, 25.56], [-1.11, 3.94, 6.93], [1.11, 11.78, 6.93], [-2.62, 2.62, 7.94], [-0.0, 10.48, 7.74], [-1.36, 0.94, 8.78], [-3.89, 4.3, 8.78], [1.39, 12.19, 9.69], [-1.39, 3.54, 9.69], [2.62, 10.48, 10.59], [-5.24, 2.62, 10.65], [-4.29, 4.0, 11.6], [-0.95, 1.24, 11.6], [1.66, 11.75, 12.36], [-1.66, 3.97, 12.36], [0.0, 10.48, 13.36], [-2.62, 2.62, 13.36], [-3.97, 3.57, 14.36], [-1.27, 1.66, 14.36], [-1.27, 4.28, 15.09], [1.27, 11.43, 15.09], [-5.24, 2.62, 16.09], [2.62, 10.48, 16.09], [-1.66, 1.35, 17.09], [-3.57, 3.89, 17.09], [-0.95, 3.89, 17.82], [0.95, 11.83, 17.82], [-2.62, 2.62, 18.82], [0.0, 10.48, 18.82], [-1.35, 0.95, 19.82], [-3.89, 4.28, 19.82], [1.32, 12.16, 20.55], [-1.4, 3.66, 20.64], [2.6, 10.51, 21.49], [0.09, 12.88, 21.84], [-4.34, 4.02, 22.65], [-1.02, 1.56, 22.46], [1.37, 11.63, 23.08], [-2.21, 4.36, 24.95], [0.05, 10.17, 24.06], [-3.12, 2.48, 25.5], [-4.53, 5.41, 26.35], [-0.02, 2.4, 25.15], [-8.45, 5.54, 37.87], [-0.59, 1.61, 35.8], [-8.45, 5.54, 33.69], [-0.58, 1.62, 31.6], [-8.36, 5.53, 29.52], [-0.42, 1.74, 27.42], [-5.83, 10.78, 37.87], [2.03, 6.85, 35.8], [-5.83, 10.78, 33.69], [2.01, 6.86, 31.65], [-5.91, 10.84, 29.65], [1.83, 6.66, 26.88], [-1.9, 12.08, 37.87], [-4.52, 13.4, 35.8], [-1.9, 12.09, 33.69], [-4.5, 13.42, 31.65], [-1.96, 12.11, 29.67], [-4.98, 13.43, 27.32], [-3.21, 2.92, 37.87], [-5.83, 4.23, 35.8], [-3.21, 2.92, 33.69], [-5.81, 4.23, 31.63], [-3.21, 2.92, 29.56], [-6.06, 3.9, 27.26], [-4.52, 6.85, 37.87], [-7.14, 8.16, 35.8], [-4.52, 6.85, 33.69], [-7.15, 8.15, 31.62], [-4.5, 6.89, 29.68], [-6.78, 8.26, 27.27], [-0.59, 8.16, 37.87], [-3.21, 9.47, 35.8], [-0.59, 8.16, 33.69], [-3.21, 9.47, 31.6], [-0.6, 8.05, 29.58], [-2.94, 9.76, 27.18], [3.34, 9.47, 37.87], [0.72, 10.78, 35.8], [3.34, 9.47, 33.69], [0.7, 10.78, 31.63], [3.34, 9.4, 29.74], [0.97, 10.56, 27.49], [0.72, 4.23, 37.87], [-1.9, 5.54, 35.8], [0.72, 4.23, 33.69], [-1.9, 5.51, 31.64], [0.8, 4.3, 29.63], [-2.29, 5.59, 27.17]], "relaxed_positions_A": [[-1.11, 9.18, 6.93], [-4.13, 6.54, 6.93], [-2.62, 7.86, 7.94], [-5.24, 5.24, 7.74], [-1.36, 6.18, 8.78], [-3.89, 9.54, 8.78], [-3.85, 6.95, 9.69], [-1.39, 8.78, 9.69], [-2.62, 5.24, 10.59], [-5.24, 7.86, 10.65], [-4.29, 9.24, 11.6], [-0.95, 6.48, 11.6], [-3.57, 6.51, 12.36], [-1.66, 9.21, 12.36], [-5.24, 5.24, 13.36], [-2.62, 7.86, 13.36], [-3.97, 8.81, 14.36], [-1.27, 6.9, 14.36], [-1.27, 9.52, 15.09], [-3.97, 6.19, 15.09], [-5.24, 7.86, 16.09], [-2.62, 5.24, 16.09], [-1.66, 6.59, 17.09], [-3.57, 9.13, 17.09], [-0.95, 9.13, 17.82], [-4.28, 6.59, 17.82], [-2.62, 7.86, 18.82], [-5.24, 5.24, 18.82], [-1.35, 6.19, 19.82], [-3.89, 9.52, 19.82], [-3.97, 6.92, 20.43], [-1.34, 8.83, 20.47], [-2.78, 5.33, 21.5], [-5.17, 7.83, 21.69], [-4.44, 9.39, 22.58], [-0.89, 6.16, 22.52], [-3.64, 6.86, 23.0], [-1.43, 8.99, 22.98], [-4.93, 5.46, 24.29], [-2.52, 7.87, 24.61], [-4.98, 9.61, 26.04], [-0.16, 5.2, 26.39], [-6.35, 3.94, 6.93], [-4.13, 11.78, 6.93], [-2.62, 13.1, 7.94], [-5.24, 10.48, 7.74], [-1.36, 11.42, 8.78], [-3.89, 14.78, 8.78], [-3.85, 12.19, 9.69], [-6.63, 3.54, 9.69], [-2.62, 10.48, 10.59], [-5.24, 13.1, 10.65], [-4.29, 14.47, 11.6], [-0.95, 11.72, 11.6], [-3.57, 11.75, 12.36], [-6.9, 3.97, 12.36], [-5.24, 10.48, 13.36], [-2.62, 13.1, 13.36], [-3.97, 14.05, 14.36], [-1.27, 12.14, 14.36], [-6.51, 4.28, 15.09], [-3.97, 11.43, 15.09], [-5.24, 13.1, 16.09], [-2.62, 10.48, 16.09], [-1.66, 11.83, 17.09], [-3.57, 14.37, 17.09], [-6.19, 3.89, 17.82], [-4.28, 11.83, 17.82], [-2.62, 13.1, 18.82], [-5.24, 10.48, 18.82], [-1.35, 11.43, 19.82], [-3.89, 14.76, 19.82], [-3.97, 12.14, 20.42], [-6.59, 3.45, 20.84], [-2.71, 10.53, 21.55], [-5.16, 13.1, 21.66], [-4.33, 14.66, 22.53], [-1.21, 11.75, 22.76], [-4.11, 11.95, 22.93], [-6.38, 3.87, 24.98], [-5.45, 10.72, 24.2], [-2.66, 12.76, 25.18], [5.3, 10.29, 26.11], [-0.89, 10.4, 26.08], [-6.35, 9.18, 6.93], [-9.37, 6.54, 6.93], [-7.86, 7.86, 7.94], [-0.0, 0.0, 7.74], [-6.59, 6.18, 8.78], [1.35, 4.3, 8.78], [-9.09, 6.95, 9.69], [-6.63, 8.78, 9.69], [-7.86, 5.24, 10.59], [-0.0, 2.62, 10.65], [0.95, 4.0, 11.6], [-6.19, 6.48, 11.6], [-8.81, 6.51, 12.36], [-6.9, 9.21, 12.36], [-10.48, 5.24, 13.36], [-7.86, 7.86, 13.36], [1.27, 3.57, 14.36], [-6.51, 6.9, 14.36], [-6.51, 9.52, 15.09], [-9.21, 6.19, 15.09], [0.0, 2.62, 16.09], [-7.86, 5.24, 16.09], [-6.9, 6.59, 17.09], [1.66, 3.89, 17.09], [-6.19, 9.13, 17.82], [-9.52, 6.59, 17.82], [-7.86, 7.86, 18.82], [-10.48, 5.24, 18.82], [-6.59, 6.19, 19.82], [1.35, 4.28, 19.82], [-9.13, 6.86, 20.46], [-6.6, 8.75, 20.65], [-7.82, 5.24, 21.5], [0.03, 2.64, 21.34], [0.88, 3.93, 22.54], [-6.11, 6.31, 22.47], [-8.7, 6.62, 23.12], [-7.02, 9.34, 23.3], [-0.02, 0.39, 24.03], [-8.09, 8.05, 24.32], [-7.94, 9.32, 25.87], [-6.62, 7.0, 25.05], [4.13, 9.18, 6.93], [1.11, 6.54, 6.93], [2.62, 7.86, 7.94], [-0.0, 5.24, 7.74], [-6.59, 11.42, 8.78], [1.35, 9.54, 8.78], [1.39, 6.95, 9.69], [3.85, 8.78, 9.69], [2.62, 5.24, 10.59], [-0.0, 7.86, 10.65], [0.95, 9.24, 11.6], [-6.19, 11.72, 11.6], [1.66, 6.51, 12.36], [3.57, 9.21, 12.36], [0.0, 5.24, 13.36], [2.62, 7.86, 13.36], [1.27, 8.81, 14.36], [-6.51, 12.14, 14.36], [3.97, 9.52, 15.09], [1.27, 6.19, 15.09], [0.0, 7.86, 16.09], [-7.86, 10.48, 16.09], [-6.9, 11.83, 17.09], [1.66, 9.13, 17.09], [4.28, 9.13, 17.82], [0.95, 6.59, 17.82], [2.62, 7.86, 18.82], [0.0, 5.24, 18.82], [-6.59, 11.43, 19.82], [1.35, 9.52, 19.82], [1.27, 6.88, 20.66], [3.93, 8.79, 20.65], [2.58, 5.22, 21.51], [-0.21, 7.78, 21.62], [1.2, 8.79, 22.65], [-6.74, 12.08, 22.68], [1.47, 6.27, 24.25], [3.54, 9.51, 23.48], [-0.33, 4.8, 24.26], [2.56, 7.93, 24.05], [1.44, 8.82, 25.48], [-6.59, 12.37, 25.48], [-1.11, 3.94, 6.93], [1.11, 11.78, 6.93], [-2.62, 2.62, 7.94], [-0.0, 10.48, 7.74], [-1.36, 0.94, 8.78], [-3.89, 4.3, 8.78], [1.39, 12.19, 9.69], [-1.39, 3.54, 9.69], [2.62, 10.48, 10.59], [-5.24, 2.62, 10.65], [-4.29, 4.0, 11.6], [-0.95, 1.24, 11.6], [1.66, 11.75, 12.36], [-1.66, 3.97, 12.36], [0.0, 10.48, 13.36], [-2.62, 2.62, 13.36], [-3.97, 3.57, 14.36], [-1.27, 1.66, 14.36], [-1.27, 4.28, 15.09], [1.27, 11.43, 15.09], [-5.24, 2.62, 16.09], [2.62, 10.48, 16.09], [-1.66, 1.35, 17.09], [-3.57, 3.89, 17.09], [-0.95, 3.89, 17.82], [0.95, 11.83, 17.82], [-2.62, 2.62, 18.82], [0.0, 10.48, 18.82], [-1.35, 0.95, 19.82], [-3.89, 4.28, 19.82], [1.31, 12.14, 20.47], [-1.41, 3.65, 20.62], [2.61, 10.49, 21.53], [0.1, 12.91, 21.81], [-4.33, 4.03, 22.58], [-1.07, 1.53, 22.45], [1.34, 11.62, 22.98], [-2.52, 5.0, 24.69], [0.04, 10.27, 24.11], [-3.18, 2.45, 26.89], [-4.74, 5.87, 26.53], [0.39, 2.58, 24.99], [-8.41, 5.55, 38.04], [-0.55, 1.62, 35.96], [-8.4, 5.55, 33.85], [-0.52, 1.65, 31.73], [-8.38, 5.48, 29.6], [-0.15, 1.86, 27.39], [-5.79, 10.79, 38.04], [2.07, 6.86, 35.96], [-5.79, 10.79, 33.85], [2.08, 6.94, 31.63], [-5.84, 10.78, 29.64], [1.9, 6.29, 26.86], [-1.86, 12.1, 38.04], [-4.48, 13.41, 35.96], [-1.86, 12.1, 33.85], [-4.46, 13.42, 31.72], [-1.95, 12.15, 29.7], [-4.98, 13.51, 27.35], [-3.17, 2.93, 38.04], [-5.79, 4.24, 35.96], [-3.17, 2.93, 33.85], [-5.77, 4.23, 31.72], [-3.15, 2.86, 29.53], [-5.98, 3.97, 27.41], [-4.48, 6.86, 38.04], [-7.1, 8.17, 35.96], [-4.48, 6.86, 33.85], [-7.1, 8.14, 31.65], [-4.34, 6.9, 29.89], [-6.38, 7.97, 27.24], [-0.55, 8.17, 38.04], [-3.17, 9.48, 35.96], [-0.55, 8.17, 33.85], [-3.16, 9.51, 31.67], [-0.69, 7.89, 29.63], [-2.91, 9.82, 27.26], [3.38, 9.48, 38.04], [0.76, 10.79, 35.96], [3.38, 9.48, 33.85], [0.7, 10.78, 31.7], [3.5, 9.63, 29.81], [0.94, 10.19, 27.58], [0.76, 4.24, 38.04], [-1.86, 5.55, 35.96], [0.76, 4.24, 33.85], [-1.85, 5.47, 31.78], [0.83, 4.36, 29.77], [-2.37, 5.64, 27.18]], "largest_force_eV_per_A": 0.039}, "notes_on_the_results": {"warnings": ["The Fermi level has reached r²SCAN's own conduction band, whose carriers hold it back, so the barriers are less sure. The edges are read just behind the relaxed atoms.", "The joined cell has rearranged, moving an atom of F in CaZnF₄ by 2.7 Å, and another search could end elsewhere.", "The crystals have begun to react or mix, and the values include that. These atoms have lost at least half of their shortest bonds to their own crystal, and are bonded to the other: 2 Zn of CaZnF₄ (from F to Sr), 6 F of CaZnF₄ (from Zn to Sr) and 1 Zn of CaZnF₄ (from F to Mg)."]}, "run_times": ["structure search with the learned potential PET-MAD and D3 (258 atoms): 976 s on 16 vCPUs (AMD EPYC).", "r²SCAN+rVV10 potentials and edges of a bulk crystal in our DFT code (12 atoms): 9 s on 16 vCPUs (AMD EPYC).", "HSE06 band edges of a bulk crystal in our DFT code (12 atoms): 11 s on 16 vCPUs (AMD EPYC).", "r²SCAN+rVV10 relaxation of a slab in our DFT code, 3 runs (210 to 258 atoms): 407 to 3,759 s each on 16 vCPUs (Intel Xeon).", "r²SCAN+rVV10 single point of a slab in our DFT code, 3 runs (210 to 258 atoms): 353 to 1,290 s each on 60 vCPUs (Intel Xeon).", "r²SCAN+rVV10 relaxation of a slab in our DFT code, 2 runs (48 atoms): 122 to 337 s each on 16 vCPUs (Intel Xeon).", "r²SCAN+rVV10 single point of a slab in our DFT code, 2 runs (48 atoms): 358 to 608 s each on 16 vCPUs (Intel Xeon)."]}